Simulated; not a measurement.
{"formula": "Sc2NiPt3", "space_group": "Cmmm", "property": "plasma frequency and Fermi velocity", "method": {"name": "r²SCAN", "program": "The DFT code and BoltzTraP2 26.3.1", "known_error": "In our tests on 28 metals, its plasma frequencies missed the measured ones by 13% in the median and were mostly too high, most of all in the magnets Fe and FeSn, at 1.7 and 2.6 times the measured."}, "notes": ["BoltzTraP2 interpolated the bands from 369 irreducible k-points. The sums over the Fermi surface are at 300 K, without spin–orbit coupling. The plasma frequency is Drude's, unscreened. All electrons are taken to have one mean free path λ, which isn't calculated. Correlations that make electrons heavier are left out."], "values": {"plasma_frequency_eV": 4.2, "rms_fermi_velocity_1e5_m_per_s": 5.51, "resistivity_times_mean_free_path_1e-16_ohm_m2": 16.7, "lowest_plasma_frequency_eV": 3.62, "highest_plasma_frequency_eV": 4.55, "resistivity_times_mean_free_path_along_best_axis_1e-16_ohm_m2": 14.7, "resistivity_times_mean_free_path_along_worst_axis_1e-16_ohm_m2": 21.2}, "structure": {"cell": {"a": 3.975, "b": 12.278, "c": 3.825}, "sites": [["Sc", "4i", 0, 0.3472, 0], ["Ni", "2a", 0, 0, 0], ["Pt", "2c", 0.5, 0, 0.5], ["Pt", "4j", 0, 0.1636, 0.5]], "relaxed_in": "r²SCAN", "starting_structure": "a guess, made by putting other elements into another crystal's structure, and relaxing or resizing it with learned potentials"}, "ground_state": {"method": "r²SCAN", "program": "dft", "energy_above_hull_meV_per_atom": 0, "magnetic_order": "none"}, "notes_on_the_results": {"notes": ["The plasma frequency is 4.55 eV along a, 4.38 along c and 3.62 along b, with a root mean square of 4.20. On their own k-mesh, these sums have 0.35 states per eV and atom at the Fermi level.", "The resistivity times λ is 14.7 × 10⁻¹⁶ Ω m² along c, 15.6 along a and 21.2 along b, with a harmonic mean of 16.7."]}, "run_times": {"this_property": ["r²SCAN single point with band energies, 2 runs (6 atoms, 480 k-points): 17 s (bands at 149 k-points) and 20 s (bands at 320 k-points) on 4 vCPUs (AMD EPYC).", "r²SCAN single point with band energies (6 atoms, 480 k-points, bands at 369 k-points): 9 s on 16 vCPUs (AMD EPYC).", "BoltzTraP2, band interpolation and Boltzmann transport, 2 runs (6 atoms, 5 bands): 6 s (149 irreducible k-points) and 7 s (369 irreducible k-points) on 4 vCPUs (AMD EPYC).", "Together these used 5.7 vCPU-minutes."]}}